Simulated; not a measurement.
{"formula": "Pd4SiP", "space_group": "Pnma", "property": "plasma frequency and Fermi velocity", "method": {"name": "r²SCAN", "program": "The DFT code and BoltzTraP2 26.3.1", "known_error": "In our tests on 28 metals, its plasma frequencies missed the measured ones by 13% in the median and were mostly too high, most of all in the magnets Fe and FeSn, at 1.7 and 2.6 times the measured."}, "notes": ["BoltzTraP2 interpolated the bands from 1925 irreducible k-points. The sums over the Fermi surface are at 300 K, without spin–orbit coupling. The plasma frequency is Drude's, unscreened. All electrons are taken to have one mean free path λ, which isn't calculated. Correlations that make electrons heavier are left out."], "values": {"plasma_frequency_eV": 3.25, "rms_fermi_velocity_1e5_m_per_s": 3.97, "resistivity_times_mean_free_path_1e-16_ohm_m2": 21.2, "lowest_plasma_frequency_eV": 2.91, "highest_plasma_frequency_eV": 3.54, "resistivity_times_mean_free_path_along_best_axis_1e-16_ohm_m2": 17.3, "resistivity_times_mean_free_path_along_worst_axis_1e-16_ohm_m2": 25.5}, "structure": {"cell": {"a": 6.393, "b": 3.557, "c": 15.1}, "sites": [["Pd", "4c", 0.0134, 0.25, 0.0733], ["Pd", "4c", 0.0825, 0.25, 0.7849], ["Pd", "4c", 0.0948, 0.25, 0.3425], ["Pd", "4c", 0.1401, 0.25, 0.5447], ["Si", "4c", 0.2542, 0.25, 0.94], ["P", "4c", 0.2361, 0.25, 0.1951]], "relaxed_in": "r²SCAN", "starting_structure": "a guess, made by putting other elements into another crystal's structure, and relaxing or resizing it with learned potentials"}, "ground_state": {"method": "r²SCAN", "program": "dft", "energy_above_hull_meV_per_atom": 10, "magnetic_order": "none"}, "notes_on_the_results": {"notes": ["The plasma frequency is 3.54 eV along a, 3.27 along c and 2.91 along b, with a root mean square of 3.25. On their own k-mesh, these sums have 0.37 states per eV and atom at the Fermi level.", "The resistivity times λ is 17.3 × 10⁻¹⁶ Ω m² along a, 22.6 along c and 25.5 along b, with a harmonic mean of 21.2."]}, "run_times": {"this_property": ["r²SCAN single point with band energies, 13 runs (24 atoms, 140 k-points): from 27 s (bands at 294 k-points) to 3.1 min (bands at 481 k-points) on 16 vCPUs, summing to 17 min.", "BoltzTraP2, band interpolation and Boltzmann transport, 5 runs (24 atoms, 8 bands): from 2 s (56 irreducible k-points) to 28 s (1,925 irreducible k-points) on 4 vCPUs (AMD EPYC), summing to 41 s.", "Together these used 4.6 vCPU-hours."]}}